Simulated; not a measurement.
{"material": "P6₃/mmc Zr₃Al₃C₅(0001) on I23 Bi₁₂GeO₂₀(110)", "family": "metals on semiconductors and insulators", "design": {"substrate": "Bi12GeO20", "film": "Zr3Al3C5", "fit": 1}, "method": "One abrupt interface between two stoichiometric slabs in vacuum, at 0 K, with the film strained to the substrate. Indices are on the axes of each space group's standard setting. Each crystal was relaxed beforehand in r²SCAN+rVV10 in VASP. The learned potential PET-MAD ranked its faces and endings, and with D3 chose the arrangement, and but for magnetic metals and some other magnets set the film's thinning and inner displacements and each slab's far face, which DFT holds as they are. r²SCAN+rVV10 in our DFT code (PAW, 480 eV, dipole correction) relaxed up to 6 Å on each side of the interface, and the same atoms of each slab alone, for up to three pairs of endings. The values are those of the pair with the highest work of separation less the cost of its two cuts, which is the potential's less what the bare slabs gain in DFT. Band edges are those of the unstrained bulk crystals in HSE06, plus any spin–orbit shift, lined up by the atoms' potentials in each slab's middle, and followed to the interface along any field there. The spin–orbit shifts of Bi₁₂GeO₂₀ are HSE06's own, on that build. They're how far the whole zone's edges move, against the mean potential, when the coupling is turned on.", "check_against_measurements": {"summary": "The barriers were compared with published measurements on 249 pairs, whatever face was measured and with a pair's two barriers related by its measured gap, and were 0.45 eV off for electrons and 0.53 for holes (root mean square), with the largest misses on wide gaps. Their differences between two substrates under one metal beat predicting none, though for electrons only narrowly without the gaps of over 5 eV, but those between two metals on one substrate didn't: they were 0.44 eV off against 0.38, though 70% of those measured at 0.2 eV or more had the right sign. The works were compared with those of 62 pairs, mostly from liquid drops on ceramics or glass and then raised by 28% (the median by which the solid metals' calculated surface energies exceed their liquids' measured surface tensions), and were 0.76 J/m² too high on average, most of all on nitrides, SiC and diamond, and their differences were worse than predicting none (1.04 against 0.54 J/m²). The dipole is unchecked. Where two metals' barriers were calculated to differ by 0.65 eV or more, the measured difference was typically a third of that, so a ranking of metals is the calculation's, and may not hold in real contacts. The 25 electron barriers that were calculated at 0.6 eV or less, with 1.5 eV or more for holes, were 0.5 eV too low on average. About a fifth of the library was added after this comparison: most of its magnets, ordered alloys and semimetals, every crystal of over 24 atoms, and those with Pr, Nd or a noble gas. Eleven electron barriers with those metals, seven of them Cr's, were then 0.77 eV off, or 0.43 without Cr on BN, which was 2.2 eV too low. Three more were stopped unfinished.", "properties": {"electron barrier": {"bar": "missed, with an error in a change of substrate of 0.63 eV, against a bar of 0.40 and 1.31 for predicting no change", "least_change_taken_as_resolved": "0.65 eV"}, "hole barrier": {"bar": "missed, with an error in a change of substrate of 0.80 eV, against a bar of 0.40 and 1.71 for predicting no change", "least_change_taken_as_resolved": "0.8 eV"}}, "failed": {"a barrier's change between two metals on one substrate": "an error of 0.44 eV, against a bar of 0.40 and 0.38 for predicting no change", "work of separation": "an error in a change of 1.04 J/m², against a bar of 0.45 and 0.54 for predicting no change"}}, "known_limit": "Against measurements of liquid metals on crystals with a gap, this method's works of separation did worse than predicting no change. They are those of ideal, clean faces, and can be many times the measured ones, above all on diamond, SiC and nitrides.", "warnings": ["Only those faces of Bi₁₂GeO₂₀ that have small cells were tried, so it may have one of lower energy.", "Nothing tests how far the two crystals would react in time, or whether this interface could be grown. Other faces, endings or oxygen contents can give very different values."], "caution": "Some of these results are doubtful; see the notes after them.", "substrate": {"formula": "Bi12GeO20", "space_group": "I23", "lattice_lengths_A": [10.113, 10.113, 10.113], "face": "(110)", "cells_in_the_ending": 1, "outer_planes_before_relaxing": "Bi, O₄ at 0.9 Å, Bi₂ at 1.3 Å, O₂ at 1.8 Å (the cut goes through a plane of Bi₂, and leaves it partly filled, with Bi)", "on_the_relaxed_bare_face": "each element's outermost atom lies at a depth of 0.0 Å for Bi, 0.3 Å for O and 3.3 Å for Ge", "hse06_gap_eV": 3.22, "r2scan_rvv10_gap_without_spin_orbit_coupling_eV": 2.82, "spin_orbit_coupling_included": true, "bare_ionisation_energy_eV": 6.23, "bare_electron_affinity_eV": 3.02}, "film": {"formula": "Zr3Al3C5", "space_group": "P6_3/mmc", "lattice_lengths_A": [3.344, 3.344, 27.586], "face": "(0001)", "cells_in_the_ending": 1, "outer_planes_before_relaxing": "Al, C at 0.7 Å, Zr at 2.3 Å", "on_the_relaxed_bare_face": "each element's outermost atom lies at a depth of 0.0 Å for Al, 0.5 Å for C and 2.2 Å for Zr", "note": "The lattice lengths are the unstrained crystal's, and the bare levels the strained film's.", "bare_work_function_eV": 2.8}, "fit": "15 cells of Zr₃Al₃C₅(0001) on 2 of Bi₁₂GeO₂₀(110), with [4-510] along [1-1-1], in 144.6 Å² and 363 atoms; the film is strained by +0.8% and −1.2% in the plane and +0.2% along its normal", "values": {"electron_barrier_eV": 1.16, "hole_barrier_eV": 2.06, "work_of_separation_J_per_m2": 2.29, "shortest_distance_across_A": 1.72, "interface_dipole_eV": -1.38}, "standard_errors": {}, "definitions": {"electron_barrier_eV": "The substrate's conduction edge less the Fermi level.", "hole_barrier_eV": "The Fermi level less the substrate's valence edge.", "work_of_separation_J_per_m2": "The energy to part the interface into two relaxed slabs, with the film still strained.", "shortest_distance_across_A": "The shortest distance between an atom of the substrate and one of the film.", "interface_dipole_eV": "How far joining raises the film's levels against the substrate's, from where a common vacuum level puts them."}, "search": ["the learned potential PET-MAD, with D3's dispersion, relaxed 32 placings of 2 pairs of endings, and has a work of separation of 2.15 J/m² for this one", "Bi₁₂GeO₂₀ ends, before relaxing and in one cell of its face, in Bi, O₄ at 0.9 Å, Bi₂ at 1.3 Å, O₂ at 1.8 Å (the cut goes through a plane of Bi₂, and leaves it partly filled, with Bi)", "Zr₃Al₃C₅ ends, before relaxing and in one cell of its face, in Al, C at 0.7 Å, Zr at 2.3 Å"], "other_endings": ["in the same DFT with Zr₃Al₃C₅ ending in AlC, Al at 2.0 Å, C at 2.7 Å, which ranks 1.25 J/m² behind: electron barrier 1.00 eV, hole barrier 2.21 eV, dipole +0.41 eV and work of separation 1.02 J/m², with a bare work function of 4.43 eV for Zr₃Al₃C₅ and Al–O nearest across (its joined cell's furthest atom, of O, moved 0.80 Å)"], "bonding": "shortest distance across 1.72 Å (Al–O, the film's atom first); contacts within 1.17 times their covalent radii and 0.7 Å of both atoms' shortest: Al–O 5.5 per nm² at 1.72–1.77 Å, Al–Bi 2.8 per nm² at 2.82–3.02 Å", "structure": {"cell_A": [[8.758, 0.0, 0.0], [2.919, 16.514, 0.0], [0.0, 0.0, 48.0]], "symbols": "Bi O O O O Bi Bi O O O Bi Bi Bi O Ge O O O O O Bi Bi Bi O O O Bi Bi O O O O Bi Bi O O O O Bi Bi O O O Bi Bi Bi O Ge O O O O O Bi Bi Bi O O O Bi Bi O O O O Bi Bi O O O O Bi Bi O O O Bi Bi Bi O Ge O O O O O Bi Bi Bi O O O Bi Bi O O O O Bi Bi O O O O Bi Bi O O O Bi Bi Bi O Ge O O O O O Bi Bi Bi O O O Bi Bi O O O O Bi Bi O O O O Bi Bi O O O Bi Bi Bi O Ge O O O O O Bi Bi Bi O O O Bi Bi O O O O Bi Bi O O O O Bi Bi O O O Bi Bi Bi O Ge O O O O O Bi Bi Bi O O O Bi Bi O O O O Bi Al C Al C Zr C Zr C Zr C Al Al C Al C Zr C Zr C Zr C Al Al C Al C Zr C Zr C Zr C Al Al C Al C Zr C Zr C Zr C Al Al C Al C Zr C Zr C Zr C Al Al C Al C Zr C Zr C Zr C Al Al C Al C Zr C Zr C Zr C Al Al C Al C Zr C Zr C Zr C Al Al C Al C Zr C Zr C Zr C Al Al C Al C Zr C Zr C Zr C Al Al C Al C Zr C Zr C Zr C Al Al C Al C Zr C Zr C Zr C Al Al C Al C Zr C Zr C Zr C Al Al C Al C Zr C Zr C Zr C Al Al C Al C Zr C Zr C Zr C Al", "substrate_atoms": 198, "positions_from_the_learned_potential_A": [[3.99, 3.89, 6.6], [4.58, 6.09, 6.91], [2.21, 4.74, 7.21], [7.75, 3.81, 7.3], [2.11, 8.01, 7.44], [6.62, 5.68, 7.74], [2.96, 0.21, 7.8], [3.49, 2.21, 7.95], [5.25, 4.15, 8.39], [0.71, 0.89, 8.56], [2.96, 6.45, 8.43], [0.62, 3.51, 8.55], [6.08, 2.1, 8.91], [9.26, 5.67, 9.07], [0.04, 0.05, 9.93], [7.04, 0.07, 9.96], [6.38, 6.57, 9.83], [3.36, 0.03, 9.9], [7.62, 3.2, 10.0], [5.09, 2.38, 10.77], [8.84, 6.32, 11.0], [2.97, 1.86, 11.08], [4.88, 4.93, 11.32], [0.63, 0.74, 11.44], [2.17, 6.31, 11.6], [0.75, 4.04, 11.83], [7.83, 2.83, 12.13], [3.04, 8.07, 12.34], [6.61, 4.65, 12.48], [3.51, 0.58, 12.66], [3.69, 3.74, 12.71], [4.7, 6.64, 12.75], [6.59, 7.54, 13.48], [1.99, 4.6, 13.56], [1.78, 2.51, 14.3], [8.13, 0.59, 14.34], [2.29, 7.63, 14.39], [8.02, 3.65, 14.56], [3.67, 1.43, 14.71], [5.9, 4.19, 14.92], [6.43, 6.19, 15.24], [2.29, 0.03, 15.42], [3.51, 4.96, 15.65], [8.88, 2.15, 15.74], [3.67, 7.55, 15.95], [8.88, 6.29, 16.07], [6.43, 1.49, 16.24], [2.92, 4.13, 17.1], [1.15, 4.13, 17.1], [3.51, 2.46, 17.1], [6.35, 4.13, 17.1], [1.78, 7.36, 17.1], [8.02, 6.56, 17.95], [5.9, 2.21, 18.13], [5.89, 5.98, 18.24], [1.99, 0.83, 18.46], [3.51, 4.96, 18.55], [8.02, 2.17, 18.78], [3.69, 8.13, 18.95], [1.99, 6.96, 19.28], [8.88, 3.94, 19.49], [3.69, 0.52, 19.63], [6.43, 4.71, 19.81], [6.61, 7.86, 19.86], [1.78, 2.51, 19.9], [3.67, 3.41, 20.64], [7.83, 0.47, 20.71], [4.7, 6.64, 21.45], [2.29, 4.72, 21.49], [8.13, 3.5, 21.54], [2.18, 7.78, 21.71], [6.59, 5.55, 21.86], [2.98, 0.06, 22.07], [3.59, 2.05, 22.41], [5.23, 4.18, 22.68], [0.64, 0.87, 22.7], [3.06, 6.27, 22.9], [0.85, 3.49, 23.04], [5.93, 2.2, 23.23], [9.35, 5.68, 23.28], [0.14, 0.05, 24.16], [10.05, 16.49, 24.18], [6.54, 6.69, 24.24], [9.13, 8.38, 24.34], [7.63, 3.21, 24.42], [5.21, 1.87, 25.2], [8.98, 6.41, 25.23], [3.3, 1.4, 25.98], [6.12, 5.26, 26.36], [0.64, 0.91, 25.62], [2.3, 6.62, 25.39], [1.18, 3.95, 25.61], [8.42, 2.77, 26.36], [3.43, 7.82, 26.69], [8.01, 4.89, 27.5], [4.58, 0.5, 27.55], [5.31, 3.81, 27.69], [5.71, 7.01, 27.5], [2.96, 4.33, 26.99], [9.82, 12.15, 6.6], [10.42, 14.34, 6.91], [8.05, 13.0, 7.21], [4.83, 12.06, 7.3], [7.95, 16.27, 7.44], [3.7, 13.93, 7.74], [8.8, 8.46, 7.8], [9.33, 10.46, 7.95], [2.33, 12.4, 8.39], [6.55, 9.15, 8.56], [8.8, 14.7, 8.43], [6.46, 11.77, 8.55], [3.16, 10.36, 8.91], [6.34, 13.93, 9.07], [5.88, 8.31, 9.93], [4.12, 8.33, 9.96], [3.46, 14.83, 9.83], [9.2, 8.29, 9.9], [4.7, 11.46, 10.0], [2.17, 10.64, 10.77], [5.92, 14.57, 11.0], [8.81, 10.12, 11.08], [10.72, 13.19, 11.32], [6.47, 9.0, 11.44], [8.01, 14.57, 11.6], [6.58, 12.3, 11.83], [4.91, 11.08, 12.13], [8.88, 16.33, 12.34], [3.69, 12.91, 12.48], [9.35, 8.83, 12.66], [9.53, 11.99, 12.71], [10.53, 14.9, 12.75], [3.67, 15.79, 13.48], [7.83, 12.86, 13.56], [7.61, 10.77, 14.3], [5.21, 8.85, 14.34], [8.13, 15.89, 14.39], [5.1, 11.91, 14.56], [9.51, 9.68, 14.71], [2.98, 12.45, 14.92], [3.51, 14.44, 15.24], [8.13, 8.29, 15.42], [9.35, 13.22, 15.65], [5.96, 10.41, 15.74], [9.51, 15.81, 15.95], [5.96, 14.55, 16.07], [3.51, 9.75, 16.24], [8.76, 12.39, 17.1], [6.99, 12.39, 17.1], [9.35, 10.71, 17.1], [3.43, 12.39, 17.1], [7.61, 15.62, 17.1], [5.1, 14.82, 17.95], [2.98, 10.47, 18.13], [2.98, 14.24, 18.24], [7.83, 9.09, 18.46], [9.35, 13.22, 18.55], [5.1, 10.43, 18.78], [9.53, 16.38, 18.95], [7.83, 15.21, 19.28], [5.96, 12.2, 19.49], [9.53, 8.78, 19.63], [3.51, 12.96, 19.81], [3.69, 16.12, 19.86], [7.61, 10.77, 19.9], [9.51, 11.66, 20.64], [4.91, 8.73, 20.71], [10.53, 14.9, 21.45], [8.13, 12.98, 21.49], [5.21, 11.76, 21.54], [8.02, 16.04, 21.71], [3.67, 13.81, 21.86], [8.81, 8.32, 22.07], [9.35, 10.3, 22.36], [2.25, 12.43, 22.57], [6.3, 9.16, 22.8], [8.88, 14.47, 22.86], [6.49, 11.69, 23.21], [3.03, 10.52, 23.27], [6.34, 13.94, 23.34], [5.97, 8.33, 24.3], [4.23, 8.29, 24.65], [3.57, 14.88, 24.23], [3.1, 0.02, 24.31], [4.53, 11.72, 24.22], [2.16, 10.66, 25.21], [5.59, 14.56, 25.16], [8.91, 9.86, 25.92], [2.47, 12.65, 26.15], [6.67, 9.26, 25.63], [7.97, 15.04, 25.65], [6.54, 12.28, 25.8], [5.39, 10.73, 26.81], [9.34, 16.48, 26.34], [4.12, 12.63, 27.55], [9.43, 8.36, 27.39], [10.14, 11.51, 27.64], [10.21, 14.73, 27.52], [8.22, 13.22, 26.81], [11.51, 16.37, 41.4], [1.06, 1.34, 41.19], [1.06, 1.33, 39.22], [11.5, 16.38, 38.34], [4.62, 16.02, 36.92], [1.06, 1.34, 35.66], [11.5, 16.38, 34.27], [4.63, 16.01, 32.88], [1.06, 1.34, 31.64], [11.5, 16.39, 29.98], [4.63, 16.03, 29.46], [9.18, 3.16, 41.4], [1.65, 4.64, 41.19], [1.64, 4.64, 39.22], [9.17, 3.17, 38.34], [2.29, 2.81, 36.92], [1.64, 4.64, 35.66], [9.16, 3.18, 34.26], [2.28, 2.8, 32.89], [1.63, 4.64, 31.58], [9.13, 3.19, 30.02], [2.26, 2.84, 29.33], [2.95, 0.96, 41.4], [4.18, 2.44, 41.19], [4.17, 2.43, 39.22], [2.94, 0.97, 38.34], [4.82, 0.61, 36.92], [4.17, 2.44, 35.66], [2.94, 0.97, 34.27], [4.82, 0.59, 32.88], [4.16, 2.44, 31.59], [2.9, 1.0, 30.04], [4.76, 0.6, 29.3], [9.76, 6.46, 41.4], [2.23, 7.94, 41.19], [2.23, 7.94, 39.22], [9.75, 6.47, 38.34], [2.87, 6.11, 36.92], [2.23, 7.94, 35.66], [9.74, 6.48, 34.25], [2.86, 6.11, 32.88], [2.21, 7.94, 31.58], [9.71, 6.46, 29.99], [2.84, 6.08, 29.34], [3.53, 4.26, 41.4], [4.76, 5.74, 41.19], [4.76, 5.74, 39.22], [3.52, 4.27, 38.34], [5.4, 3.91, 36.92], [4.76, 5.74, 35.66], [3.52, 4.28, 34.26], [5.4, 3.9, 32.88], [4.75, 5.73, 31.59], [3.51, 4.27, 30.19], [5.42, 3.87, 29.4], [6.06, 2.06, 41.4], [7.29, 3.54, 41.19], [7.29, 3.54, 39.22], [6.05, 2.07, 38.34], [7.93, 1.71, 36.92], [7.29, 3.54, 35.66], [6.05, 2.07, 34.26], [7.93, 1.7, 32.89], [7.28, 3.55, 31.61], [6.05, 2.03, 30.08], [7.92, 1.7, 29.45], [10.35, 9.76, 41.4], [2.82, 11.25, 41.19], [2.81, 11.24, 39.22], [10.34, 9.77, 38.34], [3.46, 9.41, 36.92], [2.81, 11.24, 35.66], [10.34, 9.77, 34.26], [3.47, 9.39, 32.88], [2.83, 11.24, 31.61], [10.35, 9.75, 30.12], [3.45, 9.44, 29.39], [4.12, 7.56, 41.4], [5.35, 9.05, 41.19], [5.34, 9.04, 39.22], [4.11, 7.57, 38.34], [5.99, 7.21, 36.92], [5.34, 9.04, 35.66], [4.11, 7.58, 34.25], [5.99, 7.21, 32.87], [5.35, 9.03, 31.58], [4.08, 7.59, 30.04], [5.96, 7.19, 29.25], [6.65, 5.36, 41.4], [7.88, 6.84, 41.19], [7.87, 6.84, 39.22], [6.64, 5.37, 38.34], [8.52, 5.01, 36.92], [7.87, 6.84, 35.66], [6.63, 5.38, 34.26], [8.51, 5.01, 32.87], [7.86, 6.83, 31.54], [6.6, 5.38, 30.14], [8.41, 5.02, 29.23], [10.93, 13.07, 41.4], [3.4, 14.55, 41.19], [3.39, 14.55, 39.22], [10.92, 13.08, 38.34], [4.04, 12.72, 36.92], [3.39, 14.55, 35.66], [10.92, 13.07, 34.27], [4.06, 12.71, 32.88], [3.39, 14.51, 31.62], [10.95, 13.1, 30.14], [4.04, 12.74, 29.3], [4.7, 10.86, 41.4], [5.93, 12.35, 41.19], [5.92, 12.34, 39.22], [4.69, 10.87, 38.34], [6.57, 10.51, 36.92], [5.92, 12.34, 35.66], [4.7, 10.87, 34.26], [6.58, 10.5, 32.87], [5.95, 12.31, 31.58], [4.7, 10.88, 30.1], [6.62, 10.52, 29.3], [7.23, 8.66, 41.4], [8.46, 10.15, 41.19], [8.45, 10.14, 39.22], [7.22, 8.67, 38.34], [9.1, 8.31, 36.92], [8.45, 10.14, 35.66], [7.22, 8.68, 34.25], [9.1, 8.3, 32.86], [8.48, 10.12, 31.55], [7.24, 8.66, 29.97], [9.15, 8.3, 29.15], [5.29, 14.17, 41.4], [6.51, 15.65, 41.19], [6.51, 15.65, 39.22], [5.28, 14.18, 38.34], [7.15, 13.82, 36.92], [6.51, 15.65, 35.66], [5.28, 14.18, 34.26], [7.16, 13.8, 32.88], [6.53, 15.62, 31.62], [5.29, 14.21, 30.01], [7.19, 13.82, 29.34], [7.82, 11.96, 41.4], [9.04, 13.45, 41.19], [9.04, 13.44, 39.22], [7.81, 11.97, 38.34], [9.68, 11.62, 36.92], [9.04, 13.45, 35.66], [7.81, 11.97, 34.25], [9.69, 11.59, 32.88], [9.06, 13.43, 31.58], [7.86, 11.97, 30.09], [9.81, 11.59, 29.34], [8.4, 15.27, 41.4], [6.71, 0.24, 41.19], [6.7, 0.23, 39.22], [8.39, 15.28, 38.34], [10.27, 14.92, 36.92], [6.7, 0.23, 35.66], [8.39, 15.27, 34.27], [10.28, 14.91, 32.88], [6.68, 0.21, 31.6], [8.4, 15.29, 30.1], [10.28, 14.88, 29.27]], "relaxed_positions_A": [[3.99, 3.89, 6.6], [4.58, 6.09, 6.91], [2.21, 4.74, 7.21], [7.75, 3.81, 7.3], [2.11, 8.01, 7.44], [6.62, 5.68, 7.74], [2.96, 0.21, 7.8], [3.49, 2.21, 7.95], [5.25, 4.15, 8.39], [0.71, 0.89, 8.56], [2.96, 6.45, 8.43], [0.62, 3.51, 8.55], [6.08, 2.1, 8.91], [9.26, 5.67, 9.07], [0.04, 0.05, 9.93], [7.04, 0.07, 9.96], [6.38, 6.57, 9.83], [3.36, 0.03, 9.9], [7.62, 3.2, 10.0], [5.09, 2.38, 10.77], [8.84, 6.32, 11.0], [2.97, 1.86, 11.08], [4.88, 4.93, 11.32], [0.63, 0.74, 11.44], [2.17, 6.31, 11.6], [0.75, 4.04, 11.83], [7.83, 2.83, 12.13], [3.04, 8.07, 12.34], [6.61, 4.65, 12.48], [3.51, 0.58, 12.66], [3.69, 3.74, 12.71], [4.7, 6.64, 12.75], [6.59, 7.54, 13.48], [1.99, 4.6, 13.56], [1.78, 2.51, 14.3], [8.13, 0.59, 14.34], [2.29, 7.63, 14.39], [8.02, 3.65, 14.56], [3.67, 1.43, 14.71], [5.9, 4.19, 14.92], [6.43, 6.19, 15.24], [2.29, 0.03, 15.42], [3.51, 4.96, 15.65], [8.88, 2.15, 15.74], [3.67, 7.55, 15.95], [8.88, 6.29, 16.07], [6.43, 1.49, 16.24], [2.92, 4.13, 17.1], [1.15, 4.13, 17.1], [3.51, 2.46, 17.1], [6.35, 4.13, 17.1], [1.78, 7.36, 17.1], [8.02, 6.56, 17.95], [5.9, 2.21, 18.13], [5.89, 5.98, 18.24], [1.99, 0.83, 18.46], [3.51, 4.96, 18.55], [8.02, 2.17, 18.78], [3.69, 8.13, 18.95], [1.99, 6.96, 19.28], [8.88, 3.94, 19.49], [3.69, 0.52, 19.63], [6.43, 4.71, 19.81], [6.61, 7.86, 19.86], [1.78, 2.51, 19.9], [3.67, 3.41, 20.64], [7.83, 0.47, 20.71], [4.7, 6.64, 21.45], [2.29, 4.72, 21.49], [8.13, 3.5, 21.54], [2.18, 7.78, 21.71], [6.59, 5.55, 21.86], [2.98, 0.06, 22.07], [3.6, 2.04, 22.39], [5.22, 4.17, 22.65], [0.62, 0.83, 22.71], [3.04, 6.26, 22.89], [0.83, 3.49, 23.07], [5.96, 2.2, 23.2], [9.37, 5.67, 23.3], [0.14, 0.04, 24.19], [10.05, 16.48, 24.21], [6.48, 6.72, 24.15], [9.16, 8.35, 24.33], [7.63, 3.22, 24.34], [5.24, 1.89, 25.17], [8.93, 6.39, 25.26], [3.28, 1.53, 25.89], [6.04, 5.34, 26.29], [0.64, 0.89, 25.66], [2.23, 6.55, 25.52], [1.14, 3.93, 25.58], [8.36, 2.83, 26.35], [3.76, 7.67, 26.5], [8.07, 4.81, 27.52], [4.45, 0.5, 27.49], [5.23, 3.87, 27.65], [6.1, 7.06, 27.55], [2.95, 4.49, 26.91], [9.82, 12.15, 6.6], [10.42, 14.34, 6.91], [8.05, 13.0, 7.21], [4.83, 12.06, 7.3], [7.95, 16.27, 7.44], [3.7, 13.93, 7.74], [8.8, 8.46, 7.8], [9.33, 10.46, 7.95], [2.33, 12.4, 8.39], [6.55, 9.15, 8.56], [8.8, 14.7, 8.43], [6.46, 11.77, 8.55], [3.16, 10.36, 8.91], [6.34, 13.93, 9.07], [5.88, 8.31, 9.93], [4.12, 8.33, 9.96], [3.46, 14.83, 9.83], [9.2, 8.29, 9.9], [4.7, 11.46, 10.0], [2.17, 10.64, 10.77], [5.92, 14.57, 11.0], [8.81, 10.12, 11.08], [10.72, 13.19, 11.32], [6.47, 9.0, 11.44], [8.01, 14.57, 11.6], [6.58, 12.3, 11.83], [4.91, 11.08, 12.13], [8.88, 16.33, 12.34], [3.69, 12.91, 12.48], [9.35, 8.83, 12.66], [9.53, 11.99, 12.71], [10.53, 14.9, 12.75], [3.67, 15.79, 13.48], [7.83, 12.86, 13.56], [7.61, 10.77, 14.3], [5.21, 8.85, 14.34], [8.13, 15.89, 14.39], [5.1, 11.91, 14.56], [9.51, 9.68, 14.71], [2.98, 12.45, 14.92], [3.51, 14.44, 15.24], [8.13, 8.29, 15.42], [9.35, 13.22, 15.65], [5.96, 10.41, 15.74], [9.51, 15.81, 15.95], [5.96, 14.55, 16.07], [3.51, 9.75, 16.24], [8.76, 12.39, 17.1], [6.99, 12.39, 17.1], [9.35, 10.71, 17.1], [3.43, 12.39, 17.1], [7.61, 15.62, 17.1], [5.1, 14.82, 17.95], [2.98, 10.47, 18.13], [2.98, 14.24, 18.24], [7.83, 9.09, 18.46], [9.35, 13.22, 18.55], [5.1, 10.43, 18.78], [9.53, 16.38, 18.95], [7.83, 15.21, 19.28], [5.96, 12.2, 19.49], [9.53, 8.78, 19.63], [3.51, 12.96, 19.81], [3.69, 16.12, 19.86], [7.61, 10.77, 19.9], [9.51, 11.66, 20.64], [4.91, 8.73, 20.71], [10.53, 14.9, 21.45], [8.13, 12.98, 21.49], [5.21, 11.76, 21.54], [8.02, 16.04, 21.71], [3.67, 13.81, 21.86], [8.81, 8.32, 22.07], [9.35, 10.3, 22.35], [2.25, 12.45, 22.57], [6.39, 9.17, 22.65], [8.89, 14.48, 22.86], [6.5, 11.73, 23.2], [3.01, 10.51, 23.25], [6.33, 13.97, 23.36], [5.96, 8.37, 24.14], [4.19, 8.42, 24.39], [3.57, 14.86, 24.25], [3.1, 0.04, 24.32], [4.53, 11.7, 24.2], [2.15, 10.65, 25.18], [5.6, 14.6, 25.19], [8.9, 9.82, 25.91], [2.47, 12.65, 26.07], [6.64, 9.3, 25.48], [7.96, 15.05, 25.6], [6.52, 12.35, 25.75], [5.39, 10.77, 26.68], [9.29, 16.5, 26.33], [4.09, 12.62, 27.51], [9.24, 8.33, 27.38], [10.09, 11.53, 27.6], [10.18, 14.69, 27.48], [8.25, 13.21, 26.76], [11.5, 16.32, 41.37], [1.05, 1.3, 41.17], [1.04, 1.29, 39.2], [11.49, 16.34, 38.32], [4.61, 15.98, 36.89], [1.04, 1.29, 35.64], [11.49, 16.34, 34.24], [4.61, 15.97, 32.86], [1.05, 1.31, 31.63], [11.48, 16.35, 29.97], [4.61, 15.99, 29.43], [9.16, 3.11, 41.37], [1.63, 4.6, 41.17], [1.63, 4.59, 39.2], [9.15, 3.12, 38.32], [2.27, 2.76, 36.89], [1.63, 4.59, 35.64], [9.15, 3.13, 34.25], [2.27, 2.76, 32.87], [1.62, 4.6, 31.57], [9.12, 3.13, 30.05], [2.24, 2.79, 29.3], [2.94, 0.91, 41.37], [4.16, 2.4, 41.17], [4.16, 2.39, 39.2], [2.93, 0.92, 38.32], [4.8, 0.56, 36.89], [4.16, 2.39, 35.64], [2.93, 0.92, 34.25], [4.81, 0.55, 32.86], [4.14, 2.4, 31.57], [2.88, 0.95, 30.06], [4.72, 0.57, 29.24], [9.75, 6.42, 41.37], [2.22, 7.9, 41.17], [2.21, 7.9, 39.2], [9.74, 6.43, 38.32], [2.86, 6.07, 36.89], [2.21, 7.9, 35.64], [9.73, 6.43, 34.24], [2.84, 6.07, 32.86], [2.19, 7.89, 31.56], [9.71, 6.42, 30.02], [2.83, 6.04, 29.33], [3.52, 4.21, 41.37], [4.75, 5.7, 41.17], [4.74, 5.69, 39.2], [3.51, 4.22, 38.32], [5.39, 3.87, 36.89], [4.74, 5.7, 35.64], [3.51, 4.23, 34.25], [5.38, 3.86, 32.88], [4.74, 5.69, 31.58], [3.5, 4.22, 30.17], [5.4, 3.86, 29.36], [6.05, 2.01, 41.37], [7.28, 3.5, 41.17], [7.27, 3.49, 39.2], [6.04, 2.02, 38.32], [7.92, 1.66, 36.89], [7.27, 3.49, 35.64], [6.04, 2.03, 34.24], [7.91, 1.65, 32.87], [7.26, 3.52, 31.6], [6.02, 2.0, 30.05], [7.91, 1.67, 29.44], [10.33, 9.72, 41.37], [2.8, 11.2, 41.17], [2.8, 11.2, 39.2], [10.32, 9.73, 38.32], [3.44, 9.37, 36.89], [2.8, 11.2, 35.64], [10.32, 9.73, 34.24], [3.45, 9.36, 32.86], [2.81, 11.19, 31.58], [10.34, 9.71, 30.09], [3.42, 9.35, 29.32], [4.1, 7.52, 41.37], [5.33, 9.0, 41.17], [5.33, 9.0, 39.2], [4.09, 7.53, 38.32], [5.97, 7.17, 36.89], [5.33, 9.0, 35.64], [4.09, 7.53, 34.23], [5.97, 7.17, 32.86], [5.34, 9.0, 31.55], [4.09, 7.52, 30.02], [6.01, 7.15, 29.28], [6.63, 5.32, 41.37], [7.86, 6.8, 41.17], [7.86, 6.8, 39.2], [6.62, 5.33, 38.32], [8.5, 4.97, 36.89], [7.86, 6.8, 35.64], [6.62, 5.33, 34.24], [8.49, 4.97, 32.87], [7.85, 6.8, 31.54], [6.6, 5.33, 30.17], [8.42, 4.97, 29.23], [10.92, 13.02, 41.37], [3.38, 14.51, 41.17], [3.38, 14.5, 39.2], [10.91, 13.03, 38.32], [4.02, 12.67, 36.89], [3.38, 14.5, 35.64], [10.91, 13.03, 34.24], [4.03, 12.67, 32.86], [3.37, 14.47, 31.59], [10.93, 13.05, 30.13], [4.01, 12.69, 29.26], [4.69, 10.82, 41.37], [5.91, 12.3, 41.17], [5.91, 12.3, 39.2], [4.68, 10.83, 38.32], [6.55, 10.47, 36.89], [5.91, 12.3, 35.64], [4.68, 10.83, 34.24], [6.56, 10.47, 32.84], [5.93, 12.28, 31.54], [4.67, 10.82, 30.04], [6.61, 10.47, 29.26], [7.22, 8.62, 41.37], [8.44, 10.1, 41.17], [8.44, 10.1, 39.2], [7.21, 8.63, 38.32], [9.08, 8.27, 36.89], [8.44, 10.1, 35.64], [7.21, 8.63, 34.23], [9.09, 8.26, 32.86], [8.45, 10.08, 31.54], [7.23, 8.63, 30.05], [9.1, 8.27, 29.14], [5.27, 14.12, 41.37], [6.5, 15.61, 41.17], [6.49, 15.6, 39.2], [5.26, 14.13, 38.32], [7.14, 13.77, 36.89], [6.49, 15.6, 35.64], [5.26, 14.13, 34.24], [7.14, 13.77, 32.85], [6.51, 15.59, 31.6], [5.27, 14.16, 30.0], [7.17, 13.79, 29.31], [7.8, 11.92, 41.37], [9.03, 13.41, 41.17], [9.02, 13.4, 39.2], [7.79, 11.93, 38.32], [9.67, 11.57, 36.89], [9.02, 13.4, 35.64], [7.8, 11.93, 34.23], [9.68, 11.56, 32.87], [9.04, 13.38, 31.55], [7.84, 11.93, 30.08], [9.78, 11.55, 29.3], [8.39, 15.22, 41.37], [6.69, 0.19, 41.17], [6.69, 0.19, 39.2], [8.38, 15.23, 38.32], [10.25, 14.87, 36.89], [6.69, 0.19, 35.64], [8.38, 15.23, 34.25], [10.26, 14.87, 32.85], [6.66, 0.17, 31.58], [8.37, 15.26, 30.07], [10.26, 14.84, 29.24]], "largest_force_eV_per_A": 0.157}, "notes_on_the_results": {"warnings": ["Bi₁₂GeO₂₀'s bare levels, and so the dipole, are those of its partly filled plane, and may be far from a real surface's. So may the line-up, where the crystals hardly bond.", "Zr₃Al₃C₅ has few states at its Fermi level, which its faces, strain or doping can therefore move, and it's calculated without spin–orbit coupling.", "The joined cell has rearranged, moving an atom of O in Bi₁₂GeO₂₀ by 1.7 Å, and another search could end elsewhere.", "The comparison with measurements had no search of the whole zone, and took every spin–orbit shift from r²SCAN, so it doesn't test how the edges of Bi₁₂GeO₂₀ are found here."]}, "run_times": ["structure search with the learned potential PET-MAD and D3 (363 atoms): 1,278 s on 16 vCPUs (AMD EPYC).", "r²SCAN+rVV10 potentials and edges of a bulk crystal in our DFT code (33 atoms): 10 s on 16 vCPUs (AMD EPYC).", "HSE06 band edges of a bulk crystal in our DFT code (33 atoms): 19 s on 60 vCPUs (AMD EPYC).", "r²SCAN+rVV10 relaxation of a slab in our DFT code, 6 runs (165 to 363 atoms): 153 to 4,342 s each on 16 vCPUs (AMD EPYC, Intel Xeon).", "r²SCAN+rVV10 single point of a slab in our DFT code, 2 runs (363 atoms): 489 to 496 s each on 60 vCPUs (Intel Xeon).", "r²SCAN+rVV10 single point of a slab in our DFT code, 3 runs (165 to 198 atoms): 120 to 377 s each on 16 vCPUs (AMD EPYC, Intel Xeon).", "HSE06 band edges of Bi₁₂GeO₂₀, at listed points and over the zone, in our DFT code (33 atoms): 41 s on 16 vCPUs (AMD EPYC).", "HSE06 band edges of Bi₁₂GeO₂₀ over the zone, without and with spin–orbit coupling, each started from r²SCAN, in our DFT code (33 atoms): 782 s on 16 vCPUs (Intel Xeon)."]}